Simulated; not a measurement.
{"formula": "Sr2Mg3Si4", "space_group": "C2/m", "property": "Bader charges", "method": {"name": "r²SCAN, with Bader's analysis of the density", "program": "our DFT code", "known_error": "In our tests on over 100 crystals, our DFT code's and VASP's mean charges of an element differed by 0.01 e in the median, and by about 0.3 e at most, in perchlorates, where our DFT code's match a calculation with all the electrons."}, "notes": ["Sites are numbered by element in the order of the structure's list, and are given only where an element's atoms differ by 0.05 e or more.", "A Bader charge is not an oxidation state: in a salt it's usually smaller, and in an alloy it also counts how the atoms share the space.", "Our own script averages the atoms' charges, and gives any maximum of the density on a bond between two like atoms of a non-metal or metalloid to those atoms.", "Electrons between the atoms, as in an electride, count as an atom's unless the density has a maximum there."], "structure": {"cell": {"a": 12.032, "b": 4.494, "c": 15.184, "beta": 94.77}, "sites": [["Sr", "4i", 0.0548, 0, 0.3651], ["Sr", "4i", 0.1509, 0, 0.0907], ["Mg", "4i", 0.1135, 0, 0.8475], ["Mg", "4i", 0.2219, 0, 0.569], ["Mg", "4i", 0.3318, 0, 0.2953], ["Si", "4i", 0.289, 0, 0.7481], ["Si", "4i", 0.4016, 0, 0.4714], ["Si", "4i", 0.4331, 0, 0.0543], ["Si", "4i", 0.4845, 0, 0.7943]], "relaxed_in": "r²SCAN", "starting_structure": "a guess, made by putting other elements into another crystal's structure, and relaxing or resizing it with learned potentials"}, "values": {"mean_charges_e": {"Sr": 1.35, "Mg": 1.5, "Si": -1.8}, "charges_of_unlike_sites_e": {"Si1": -2.18, "Si2": -2.23, "Si3": -1.32, "Si4": -1.48}, "mean_basin_volumes_Å3": {"Sr": 20.1, "Mg": 7.3, "Si": 35.6}}, "ground_state": {"method": "r²SCAN", "program": "our DFT code", "energy_above_hull_meV_per_atom": 2, "magnetic_order": "none"}, "run_times": {"this_property": ["Our DFT code, r²SCAN single point with Bader charges (18 atoms, 240 k-points): 23 s on 16 vCPUs (AMD EPYC)."]}}